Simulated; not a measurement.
{"formula": "Mg2AlO2(BO3)", "space_group": "Pbam", "property": "elastic stiffness", "method": {"name": "r²SCAN, from the stresses under strains of about 1% with the atoms relaxed, at 0 K", "program": "dft", "known_error": "In our tests of r²SCAN on semiconductors and insulators without moments, the bulk modulus was typically 6% from the measured one (167 crystals), and the shear modulus 4%, mostly too high (57)."}, "notes": ["The constants are the independent ones, in Voigt's notation, with x along a and y in the plane of a and b.", "The first three moduli are a polycrystal's, as Hill's means of Reuss's and Voigt's bounds, and they give the sound speeds and the Debye temperature. The hydrostatic bulk modulus is a single crystal's, in the limit of zero pressure. The minimum conductivity is Cahill's estimate of what vibrations alone would carry in the same solid fully disordered, at high temperature, and isn't the crystal's.", "An elastically stable crystal can still have unstable vibrations.", "The remaining notes are on the crystal's structure and ground state.", "The gap in r²SCAN is typically 20 to 30% too narrow, by our tests."], "structure": {"cell": {"a": 9.192, "b": 12.071, "c": 2.899}, "sites": [["Mg", "2a", 0, 0, 0], ["Mg", "2d", 0, 0.5, 0.5], ["Mg", "4g", 0.0014, 0.2794, 0], ["Al", "4h", 0.2392, 0.8857, 0.5], ["B", "4h", 0.2316, 0.14, 0.5], ["O", "4g", 0.1149, 0.8573, 0], ["O", "4g", 0.1261, 0.4232, 0], ["O", "4h", 0.12, 0.6418, 0.5], ["O", "4h", 0.1545, 0.0412, 0.5], ["O", "4h", 0.1574, 0.24, 0.5]], "relaxed_in": "r²SCAN", "starting_structure": "a guess, made by putting other elements into another crystal's structure, and relaxing or resizing it with learned potentials"}, "values": {"bulk_modulus_GPa": 182, "shear_modulus_GPa": 102, "young_modulus_GPa": 259, "poisson_ratio": 0.26, "elastically_stable": true, "elastic_constants_GPa": {"C11": 401, "C12": 112, "C13": 66.4, "C22": 377, "C23": 82.3, "C33": 345, "C44": 52.2, "C55": 68.9, "C66": 154}, "density_g_per_cm3": 3.44, "hydrostatic_bulk_modulus_GPa": 181, "bulk_modulus_bounds_GPa": [181, 183], "shear_modulus_bounds_GPa": [92.2, 112], "universal_anisotropy_index": 1.1, "bulk_over_shear_modulus": 1.78, "young_moduli_along_x_y_z_GPa": [362, 333, 322], "linear_compressibilities_along_x_y_z_per_TPa": [1.66, 1.68, 2.18], "longitudinal_sound_speed_km_per_s": 9.62, "transverse_sound_speed_km_per_s": 5.46, "mean_sound_speed_km_per_s": 6.07, "debye_temperature_K": 871, "minimum_lattice_thermal_conductivity_W_per_m_K": 2.7}, "ground_state": {"method": "r²SCAN", "program": "dft", "energy_above_hull_meV_per_atom": 3, "magnetic_order": "none"}, "run_times": {"this_property": ["r²SCAN relaxation in a fixed cell for the elastic constants, 7 runs (36 atoms, 60 k-points): from 15 s (3 steps) to 31 s (4 steps) on 16 vCPUs, summing to 2.5 min."]}}